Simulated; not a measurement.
{"material": "Pm-3m VRh₃(100) on Cmcm Gd₃NbO₇(010)", "family": "metals on semiconductors and insulators", "design": {"substrate": "Gd3NbO7", "film": "VRh3", "fit": 1}, "method": "One abrupt interface between two stoichiometric slabs in vacuum, at 0 K, with the film strained to the substrate. Indices are on the axes of each space group's standard setting. Each crystal was relaxed beforehand in r²SCAN+rVV10 in VASP. The learned potential PET-MAD ranked its faces and endings, and with D3 chose the arrangement, and but for magnetic metals and some other magnets set the film's thinning and inner displacements and each slab's far face, which DFT holds as they are. r²SCAN+rVV10 in our DFT code (PAW, 480 eV, dipole correction) relaxed up to 6 Å on each side of the interface, and the same atoms of each slab alone, for up to three pairs of endings. The values are those of the pair with the highest work of separation less the cost of its two cuts, which is the potential's less what the bare slabs gain in DFT. Band edges are those of the unstrained bulk crystals in HSE06, plus any spin–orbit shift from r²SCAN in VASP, lined up by the atoms' potentials in each slab's middle, and followed to the interface along any field there.", "check_against_measurements": {"summary": "The barriers were compared with published measurements on 249 pairs, whatever face was measured and with a pair's two barriers related by its measured gap, and were 0.45 eV off for electrons and 0.53 for holes (root mean square), with the largest misses on wide gaps. Their differences between two substrates under one metal beat predicting none, though for electrons only narrowly without the gaps of over 5 eV, but those between two metals on one substrate didn't: they were 0.44 eV off against 0.38, though 70% of those measured at 0.2 eV or more had the right sign. The works were compared with those of 62 pairs, mostly from liquid drops on ceramics or glass and then raised by 28% (the median by which the solid metals' calculated surface energies exceed their liquids' measured surface tensions), and were 0.76 J/m² too high on average, most of all on nitrides, SiC and diamond, and their differences were worse than predicting none (1.04 against 0.54 J/m²). The dipole is unchecked. Where two metals' barriers were calculated to differ by 0.65 eV or more, the measured difference was typically a third of that, so a ranking of metals is the calculation's, and may not hold in real contacts. The 25 electron barriers that were calculated at 0.6 eV or less, with 1.5 eV or more for holes, were 0.5 eV too low on average. About a fifth of the library was added after this comparison: most of its magnets, ordered alloys and semimetals, every crystal of over 24 atoms, and those with Pr, Nd or a noble gas. Eleven electron barriers with those metals, seven of them Cr's, were then 0.77 eV off, or 0.43 without Cr on BN, which was 2.2 eV too low. Three more were stopped unfinished.", "properties": {"electron barrier": {"bar": "missed, with an error in a change of substrate of 0.63 eV, against a bar of 0.40 and 1.31 for predicting no change", "least_change_taken_as_resolved": "0.65 eV"}, "hole barrier": {"bar": "missed, with an error in a change of substrate of 0.80 eV, against a bar of 0.40 and 1.71 for predicting no change", "least_change_taken_as_resolved": "0.8 eV"}}, "failed": {"a barrier's change between two metals on one substrate": "an error of 0.44 eV, against a bar of 0.40 and 0.38 for predicting no change", "work of separation": "an error in a change of 1.04 J/m², against a bar of 0.45 and 0.54 for predicting no change"}}, "known_limit": "Against measurements of liquid metals on crystals with a gap, this method's works of separation did worse than predicting no change. They are those of ideal, clean faces, and can be many times the measured ones, above all on diamond, SiC and nitrides. Where our DFT code holds a lanthanide's 4f shell in the core, it uses pslibrary's PAW files with an added f projector. That projector was set by agreement with VASP, so a repeat in VASP isn't wholly independent.", "warnings": ["The 4f electrons of Gd are held in the core, as for a trivalent atom, by pslibrary's PAW files with an added f projector that was set by agreement with VASP.", "Nothing tests how far the two crystals would react in time, or whether this interface could be grown. Other faces, endings or oxygen contents can give very different values."], "caution": "Some of these results are doubtful; see the notes after them.", "substrate": {"formula": "Gd3NbO7", "space_group": "Cmcm", "lattice_lengths_A": [7.429, 10.543, 7.512], "face": "(010)", "cells_in_the_ending": 1, "outer_planes_before_relaxing": "O, Gd₂ at 1.4 Å, O₅ at 2.5 Å (the cut goes through a plane of O₆, and leaves it partly filled, with O)", "on_the_relaxed_bare_face": "each element's outermost atom lies at a depth of 0.0 Å for O, 1.3 Å for Gd and 3.6 Å for Nb", "hse06_gap_eV": 4.26, "r2scan_rvv10_gap_without_spin_orbit_coupling_eV": 3.24, "spin_orbit_coupling_included": true, "bare_ionisation_energy_eV": 6.92, "bare_electron_affinity_eV": 2.66}, "film": {"formula": "VRh3", "space_group": "Pm-3m", "lattice_lengths_A": [3.769, 3.769, 3.769], "face": "(100)", "cells_in_the_ending": 1, "outer_planes_before_relaxing": "VRh, Rh₂ at 1.9 Å", "on_the_relaxed_bare_face": "each element's outermost atom lies at a depth of 0.0 Å for Rh and 0.3 Å for V", "note": "The lattice lengths are the unstrained crystal's, and the bare levels the strained film's.", "bare_work_function_eV": 5.04}, "fit": "4 cells of VRh₃(100) on 1 of Gd₃NbO₇(010), with [001] along [100], in 55.8 Å² and 152 atoms; the film is strained by −0.4% and −1.5% in the plane and +0.9% along its normal", "values": {"electron_barrier_eV": 1.88, "hole_barrier_eV": 2.37, "work_of_separation_J_per_m2": 1.61, "shortest_distance_across_A": 1.71, "interface_dipole_eV": 0.5}, "standard_errors": {}, "definitions": {"electron_barrier_eV": "The substrate's conduction edge less the Fermi level.", "hole_barrier_eV": "The Fermi level less the substrate's valence edge.", "work_of_separation_J_per_m2": "The energy to part the interface into two relaxed slabs, with the film still strained.", "shortest_distance_across_A": "The shortest distance between an atom of the substrate and one of the film.", "interface_dipole_eV": "How far joining raises the film's levels against the substrate's, from where a common vacuum level puts them."}, "search": ["the learned potential PET-MAD, with D3's dispersion, relaxed 32 placings of 2 pairs of endings, and has a work of separation of 1.55 J/m² for this one", "Gd₃NbO₇ ends, before relaxing and in one cell of its face, in O, Gd₂ at 1.4 Å, O₅ at 2.5 Å (the cut goes through a plane of O₆, and leaves it partly filled, with O)", "VRh₃ ends, before relaxing and in one cell of its face, in VRh, Rh₂ at 1.9 Å", "the potential has no spin, and was given Y in place of Gd"], "other_endings": ["in the same DFT with VRh₃ ending in Rh₂, VRh at 1.9 Å, which ranks 0.41 J/m² behind: electron barrier 1.74 eV, hole barrier 2.52 eV, dipole +0.26 eV and work of separation 1.22 J/m², with a bare work function of 4.66 eV for VRh₃ and Rh–O nearest across (its joined cell's furthest atom, of O, moved 0.98 Å)"], "bonding": "shortest distance across 1.71 Å (V–O, the film's atom first); contacts within 1.17 times their covalent radii and 0.7 Å of both atoms' shortest: V–O 1.8 per nm² at 1.71 Å, Rh–Gd 3.6 per nm² at 2.98–3.03 Å, V–Gd 3.6 per nm² at 3.59–3.71 Å", "structure": {"cell_A": [[7.429, 0.0, 0.0], [0.0, 7.512, 0.0], [0.0, 0.0, 50.4]], "symbols": "O Gd Gd O O O O O O Gd Gd Nb Nb O O O O O O O Gd Gd Gd Gd O O O O O O O Gd Gd Nb Nb O O O O O O O Gd Gd Gd Gd O O O O O O O Gd Gd Nb Nb O O O O O O O Gd Gd Gd Gd O O O O O O O Gd Gd Nb Nb O O O O O O Gd Gd O Rh Rh V Rh Rh Rh V Rh Rh Rh V Rh Rh Rh V Rh Rh Rh V Rh Rh Rh V Rh Rh Rh V Rh Rh Rh V Rh Rh Rh V Rh Rh Rh V Rh Rh Rh V Rh Rh Rh V Rh Rh Rh V Rh Rh Rh V Rh Rh Rh V Rh Rh Rh V Rh", "substrate_atoms": 88, "positions_from_the_learned_potential_A": [[7.34, 5.63, 6.53], [5.76, 5.65, 7.85], [1.55, 5.61, 7.79], [3.64, 5.62, 8.56], [5.79, 0.14, 8.88], [5.8, 3.64, 8.84], [1.54, 0.11, 8.79], [1.53, 3.6, 8.8], [7.4, 5.63, 9.43], [3.73, 3.89, 10.1], [3.46, 7.41, 10.06], [7.41, 3.69, 9.97], [7.36, 0.06, 9.98], [7.43, 1.88, 10.74], [1.55, 7.33, 11.34], [1.43, 4.0, 11.37], [6.2, 7.24, 11.49], [5.97, 3.97, 11.4], [3.72, 1.88, 11.15], [3.73, 5.66, 11.41], [1.72, 1.89, 12.45], [5.71, 1.87, 12.45], [1.94, 5.66, 12.8], [5.48, 5.61, 12.83], [0.0, 1.88, 13.82], [0.0, 5.63, 13.89], [2.26, 0.24, 13.95], [2.26, 3.52, 13.95], [5.17, 0.24, 13.95], [5.17, 3.52, 13.95], [3.71, 5.63, 14.56], [0.0, 3.76, 15.26], [0.0, 0.0, 15.26], [3.71, 3.76, 15.26], [3.71, 0.0, 15.26], [3.71, 1.88, 15.95], [5.17, 7.27, 16.56], [5.17, 3.99, 16.56], [2.26, 7.27, 16.56], [2.26, 3.99, 16.56], [0.0, 1.88, 16.62], [0.0, 5.63, 16.69], [5.44, 1.88, 17.7], [1.99, 1.88, 17.7], [5.7, 5.63, 18.08], [1.72, 5.63, 18.08], [3.71, 1.88, 19.09], [3.71, 5.63, 19.16], [5.97, 0.24, 19.22], [5.97, 3.52, 19.22], [1.46, 0.24, 19.22], [1.46, 3.52, 19.22], [0.0, 5.63, 19.83], [3.71, 3.76, 20.53], [3.71, 0.0, 20.53], [0.0, 3.76, 20.53], [0.0, 0.0, 20.53], [0.0, 1.88, 21.23], [1.46, 7.27, 21.83], [1.46, 3.99, 21.83], [5.97, 7.27, 21.83], [5.97, 3.99, 21.83], [3.71, 1.88, 21.89], [3.71, 5.63, 21.96], [1.76, 1.88, 22.92], [5.65, 1.89, 22.97], [2.01, 5.63, 23.33], [5.43, 5.63, 23.33], [0.03, 1.88, 24.34], [0.01, 5.64, 24.6], [2.46, 0.27, 24.32], [2.5, 3.48, 24.29], [5.23, 0.22, 24.44], [5.23, 3.55, 24.43], [3.71, 5.64, 25.1], [7.19, 3.66, 25.68], [7.19, 0.11, 25.66], [3.62, 3.79, 25.83], [3.63, 7.46, 25.83], [3.66, 1.88, 26.47], [5.25, 7.41, 26.99], [5.28, 3.89, 26.97], [2.05, 7.4, 26.93], [1.99, 3.88, 26.86], [7.32, 1.89, 27.12], [5.36, 1.88, 28.04], [1.87, 1.87, 27.97], [3.58, 2.89, 29.09], [5.45, 2.63, 43.86], [3.59, 0.75, 43.87], [3.59, 2.63, 42.16], [5.44, 0.75, 42.07], [5.44, 2.63, 40.18], [3.59, 0.75, 40.18], [3.59, 2.63, 38.32], [5.44, 0.75, 38.32], [5.44, 2.63, 36.42], [3.59, 0.75, 36.42], [3.59, 2.64, 34.59], [5.43, 0.76, 34.54], [5.43, 2.65, 32.63], [3.58, 0.72, 32.67], [3.58, 2.5, 30.76], [5.47, 0.74, 30.78], [1.73, 2.63, 43.86], [7.3, 0.75, 43.87], [7.3, 2.63, 42.16], [1.73, 0.75, 42.07], [1.73, 2.63, 40.18], [7.3, 0.75, 40.18], [7.3, 2.63, 38.32], [1.73, 0.75, 38.32], [1.73, 2.63, 36.42], [7.3, 0.75, 36.42], [7.3, 2.64, 34.57], [1.73, 0.76, 34.54], [1.74, 2.64, 32.62], [7.3, 0.74, 32.7], [7.31, 2.59, 30.92], [1.7, 0.73, 30.77], [5.45, 6.39, 43.86], [3.59, 4.51, 43.87], [3.59, 6.39, 42.16], [5.44, 4.51, 42.07], [5.44, 6.39, 40.18], [3.59, 4.51, 40.18], [3.59, 6.39, 38.32], [5.44, 4.51, 38.32], [5.44, 6.39, 36.42], [3.59, 4.51, 36.42], [3.59, 6.38, 34.58], [5.38, 4.5, 34.51], [5.43, 6.37, 32.63], [3.59, 4.51, 32.33], [3.58, 6.59, 30.84], [5.78, 4.51, 30.62], [1.73, 6.39, 43.86], [7.3, 4.51, 43.87], [7.3, 6.39, 42.16], [1.73, 4.51, 42.07], [1.73, 6.39, 40.18], [7.3, 4.51, 40.18], [7.3, 6.39, 38.32], [1.73, 4.51, 38.32], [1.73, 6.39, 36.42], [7.3, 4.51, 36.42], [7.3, 6.38, 34.59], [1.78, 4.5, 34.51], [1.74, 6.37, 32.64], [7.3, 4.51, 32.72], [7.31, 6.44, 30.86], [1.41, 4.53, 30.63]], "relaxed_positions_A": [[7.34, 5.63, 6.53], [5.76, 5.65, 7.85], [1.55, 5.61, 7.79], [3.64, 5.62, 8.56], [5.79, 0.14, 8.88], [5.8, 3.64, 8.84], [1.54, 0.11, 8.79], [1.53, 3.6, 8.8], [7.4, 5.63, 9.43], [3.73, 3.89, 10.1], [3.46, 7.41, 10.06], [7.41, 3.69, 9.97], [7.36, 0.06, 9.98], [7.43, 1.88, 10.74], [1.55, 7.33, 11.34], [1.43, 4.0, 11.37], [6.2, 7.24, 11.49], [5.97, 3.97, 11.4], [3.72, 1.88, 11.15], [3.73, 5.66, 11.41], [1.72, 1.89, 12.45], [5.71, 1.87, 12.45], [1.94, 5.66, 12.8], [5.48, 5.61, 12.83], [0.0, 1.88, 13.82], [0.0, 5.63, 13.89], [2.26, 0.24, 13.95], [2.26, 3.52, 13.95], [5.17, 0.24, 13.95], [5.17, 3.52, 13.95], [3.71, 5.63, 14.56], [0.0, 3.76, 15.26], [0.0, 0.0, 15.26], [3.71, 3.76, 15.26], [3.71, 0.0, 15.26], [3.71, 1.88, 15.95], [5.17, 7.27, 16.56], [5.17, 3.99, 16.56], [2.26, 7.27, 16.56], [2.26, 3.99, 16.56], [0.0, 1.88, 16.62], [0.0, 5.63, 16.69], [5.44, 1.88, 17.7], [1.99, 1.88, 17.7], [5.7, 5.63, 18.08], [1.72, 5.63, 18.08], [3.71, 1.88, 19.09], [3.71, 5.63, 19.16], [5.97, 0.24, 19.22], [5.97, 3.52, 19.22], [1.46, 0.24, 19.22], [1.46, 3.52, 19.22], [0.0, 5.63, 19.83], [3.71, 3.76, 20.53], [3.71, 0.0, 20.53], [0.0, 3.76, 20.53], [0.0, 0.0, 20.53], [0.0, 1.88, 21.23], [1.46, 7.27, 21.83], [1.46, 3.99, 21.83], [5.97, 7.27, 21.83], [5.97, 3.99, 21.83], [3.71, 1.88, 21.89], [3.71, 5.63, 21.96], [1.76, 1.88, 22.94], [5.66, 1.88, 22.98], [2.01, 5.64, 23.38], [5.43, 5.64, 23.37], [0.03, 1.89, 24.4], [0.01, 5.65, 24.61], [2.43, 0.27, 24.38], [2.46, 3.5, 24.35], [5.21, 0.23, 24.48], [5.21, 3.55, 24.47], [3.71, 5.65, 25.17], [7.25, 3.68, 25.73], [7.24, 0.12, 25.74], [3.66, 3.8, 25.86], [3.66, 7.49, 25.88], [3.68, 1.89, 26.53], [5.27, 7.42, 27.04], [5.29, 3.9, 27.01], [2.08, 7.41, 26.99], [2.04, 3.9, 26.91], [7.35, 1.91, 27.19], [5.39, 1.9, 28.13], [1.91, 1.91, 28.05], [3.62, 2.96, 29.25], [5.45, 2.57, 43.98], [3.59, 0.7, 43.99], [3.59, 2.57, 42.27], [5.44, 0.69, 42.18], [5.45, 2.57, 40.29], [3.59, 0.69, 40.29], [3.59, 2.57, 38.43], [5.45, 0.69, 38.43], [5.45, 2.57, 36.53], [3.59, 0.69, 36.53], [3.59, 2.58, 34.71], [5.42, 0.7, 34.63], [5.43, 2.59, 32.69], [3.59, 0.68, 32.68], [3.58, 2.49, 30.9], [5.53, 0.69, 30.84], [1.73, 2.57, 43.98], [7.31, 0.7, 43.99], [7.31, 2.57, 42.27], [1.73, 0.69, 42.18], [1.73, 2.57, 40.29], [7.3, 0.69, 40.29], [7.3, 2.57, 38.43], [1.73, 0.69, 38.43], [1.73, 2.57, 36.53], [7.3, 0.69, 36.53], [7.3, 2.57, 34.68], [1.76, 0.7, 34.63], [1.74, 2.59, 32.71], [7.31, 0.69, 32.79], [7.31, 2.56, 31.08], [1.65, 0.71, 30.82], [5.45, 6.33, 43.98], [3.59, 4.45, 43.99], [3.59, 6.33, 42.27], [5.44, 4.45, 42.18], [5.45, 6.33, 40.29], [3.59, 4.45, 40.29], [3.59, 6.33, 38.43], [5.45, 4.45, 38.43], [5.45, 6.33, 36.53], [3.59, 4.45, 36.53], [3.59, 6.33, 34.68], [5.41, 4.44, 34.62], [5.44, 6.31, 32.72], [3.59, 4.45, 32.49], [3.59, 6.42, 31.05], [5.74, 4.53, 30.7], [1.73, 6.33, 43.98], [7.31, 4.45, 43.99], [7.31, 6.33, 42.27], [1.73, 4.45, 42.18], [1.73, 6.33, 40.29], [7.3, 4.45, 40.29], [7.3, 6.33, 38.43], [1.73, 4.45, 38.43], [1.73, 6.33, 36.53], [7.3, 4.45, 36.53], [7.3, 6.33, 34.71], [1.77, 4.44, 34.62], [1.74, 6.32, 32.71], [7.3, 4.46, 32.81], [7.3, 6.31, 31.0], [1.45, 4.52, 30.71]], "largest_force_eV_per_A": 0.077}, "notes_on_the_results": {"warnings": ["Gd₃NbO₇'s bare levels, and so the dipole, are those of its partly filled plane, and may be far from a real surface's. So may the line-up, where the crystals hardly bond."]}, "run_times": ["structure search with the learned potential PET-MAD and D3 (152 atoms): 340 s on 16 vCPUs (Intel Xeon).", "r²SCAN+rVV10 potentials and edges of a bulk crystal in our DFT code (22 atoms): 8 s on 16 vCPUs (AMD EPYC).", "HSE06 band edges of a bulk crystal in our DFT code (22 atoms): 48 s on 60 vCPUs (AMD EPYC).", "r²SCAN+rVV10 relaxation of a slab in our DFT code, 6 runs (88 to 152 atoms): 303 to 6,670 s each on 16 vCPUs (AMD EPYC, Intel Xeon).", "r²SCAN+rVV10 single point of a slab in our DFT code, 3 runs (88 to 152 atoms): 342 to 7,177 s each on 16 vCPUs (Intel Xeon).", "r²SCAN+rVV10 relaxation of a slab in our DFT code, 2 runs (64 atoms): 49 to 133 s each on 16 vCPUs (AMD EPYC).", "r²SCAN+rVV10 single point of a slab in our DFT code, 2 runs (64 atoms): 25 to 127 s each on 16 vCPUs (AMD EPYC, Intel Xeon)."]}